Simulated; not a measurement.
{"series": "Selective deposition: each precursor on a layer of pyridine on amorphous MoO₃ with 4.1 OH per nm² (a model of molybdenum's native oxide)", "what_changes": "the precursor", "about": "These values are gathered from the members' own records, and the series may have further members that aren't given here. A pair of members is compared in the methods that have both. The methods disagree on it if two put it in opposite orders, each by more than any stated margin, and it's otherwise too close to tell if one is within that margin. Signs are counted likewise. A percentage is null where the mean size is within the margin. Agreement between methods doesn't show that they're right.", "quantities": [{"quantity": "the whole precursor's adsorption energy on the full layer, in eV", "methods_and_checks": ["Plane-wave PAW DFT on slabs in the DFT code. Learned potentials proposed the structures, r²SCAN+rVV10 converged them, and any other method is a single point on those. Energies have no zero-point terms. Each member has the fastest of its searched reactions, by transition-state theory at 250 °C and 10 Pa, so the sort can change along the series. A product can fall back until its by-product leaves, or until a further step uses it up, which is assumed to take a second. An H atom that splits off an arriving molecule on a metal is assumed not to return. The layer is one packing in a small periodic cell, on an ideal slab, and a missing molecule repeats in every cell. A real layer has a range of gaps, and boundaries and dirt, and can spread aside to make room. A co-reactant can also change it, as by hydrolysing a silane's remaining ligands. So these numbers don't say whether a real film grows. No barrier in a layer has been checked against a measurement. Forty cases on layers were searched again, from another seed and with twice the effort. In r²SCAN+rVV10, 76 bound states moved by 0.06 eV on average (5% of the binding), and three were lower by 0.2 to 0.9 eV. 126 reactions' tops moved by 0.15 eV (13% of their mean distance from the gas's level): 12 were lower by 0.2 to 1.3 eV, and 14 higher by 0.2 to 1.0. So the fastest rate at 250 °C moved over a hundredfold on 17 of 75 faces. Both searches share their potentials and their rules for sites, and can miss the same path. These are calculated steps on ideal slabs, and no forecast of whether or where a film grows, even where the methods agree. A rule that we built on such steps called 22 of 50 published cases of selective deposition rightly (44%), where always saying “no selectivity” gets 25."], "members": [{"member": "Hf(NMe₂)₄ [tetrakis(dimethylamido)hafnium]", "r²SCAN+rVV10": -1.04, "rev-vdW-DF2": -0.92, "optB88-vdW": -1.32, "HSE06-D3(BJ)": -1.04}, {"member": "HfCl₄ [hafnium tetrachloride]", "r²SCAN+rVV10": -2.01, "rev-vdW-DF2": -1.83, "optB88-vdW": -2.06, "HSE06-D3(BJ)": -2.21}, {"member": "MoCl₅ [molybdenum pentachloride]", "r²SCAN+rVV10": -2.05, "rev-vdW-DF2": -1.9, "optB88-vdW": -2.17, "HSE06-D3(BJ)": -1.82}, {"member": "MoO₂Cl₂ [dichlorodioxomolybdenum]", "r²SCAN+rVV10": -1.73, "rev-vdW-DF2": -1.61, "optB88-vdW": -1.8, "HSE06-D3(BJ)": -1.5}, {"member": "Ru(EtCp)₂ [bis(ethylcyclopentadienyl)ruthenium]", "r²SCAN+rVV10": -0.98, "rev-vdW-DF2": -0.97, "optB88-vdW": -1.34, "HSE06-D3(BJ)": -0.88}, {"member": "Ru(tmm)(CO)₃ [tricarbonyl(trimethylenemethane)ruthenium]", "r²SCAN+rVV10": -0.89, "rev-vdW-DF2": -0.74, "optB88-vdW": -1.04, "HSE06-D3(BJ)": -0.95}], "agreement": {"margin": 0.1, "all methods": {"on_each_member's_sign": {"agree": 6, "disagree": 0}, "on_each_pair's_order": {"agree": 11, "disagree": 1, "too_close_to_tell": 3}}, "rev-vdW-DF2 against r²SCAN+rVV10": {"on_each_member's_sign": {"agree": 6, "disagree": 0}, "on_each_pair's_order": {"agree": 12, "disagree": 0, "too_close_to_tell": 3}, "mean_difference": 0.122, "mean_absolute_difference_as_percent_of_the_mean_size": 8.4, "mean_absolute_difference_in_changes_between_members_as_percent_of_their_mean_size": 10.1}, "optB88-vdW against r²SCAN+rVV10": {"on_each_member's_sign": {"agree": 6, "disagree": 0}, "on_each_pair's_order": {"agree": 12, "disagree": 0, "too_close_to_tell": 3}, "mean_difference": -0.172, "mean_absolute_difference_as_percent_of_the_mean_size": 11.8, "mean_absolute_difference_in_changes_between_members_as_percent_of_their_mean_size": 23.1}, "HSE06-D3(BJ) against r²SCAN+rVV10": {"on_each_member's_sign": {"agree": 6, "disagree": 0}, "on_each_pair's_order": {"agree": 11, "disagree": 0, "too_close_to_tell": 4}, "mean_difference": 0.05, "mean_absolute_difference_as_percent_of_the_mean_size": 9.4, "mean_absolute_difference_in_changes_between_members_as_percent_of_their_mean_size": 32.6}}}, {"quantity": "the energy of the fastest reaction's top on the full layer, from the reactants, in eV", "methods_and_checks": ["Plane-wave PAW DFT on slabs in the DFT code. Learned potentials proposed the structures, r²SCAN+rVV10 converged them, and any other method is a single point on those. Energies have no zero-point terms. Each member has the fastest of its searched reactions, by transition-state theory at 250 °C and 10 Pa, so the sort can change along the series. A product can fall back until its by-product leaves, or until a further step uses it up, which is assumed to take a second. An H atom that splits off an arriving molecule on a metal is assumed not to return. The layer is one packing in a small periodic cell, on an ideal slab, and a missing molecule repeats in every cell. A real layer has a range of gaps, and boundaries and dirt, and can spread aside to make room. A co-reactant can also change it, as by hydrolysing a silane's remaining ligands. So these numbers don't say whether a real film grows. No barrier in a layer has been checked against a measurement. Forty cases on layers were searched again, from another seed and with twice the effort. In r²SCAN+rVV10, 76 bound states moved by 0.06 eV on average (5% of the binding), and three were lower by 0.2 to 0.9 eV. 126 reactions' tops moved by 0.15 eV (13% of their mean distance from the gas's level): 12 were lower by 0.2 to 1.3 eV, and 14 higher by 0.2 to 1.0. So the fastest rate at 250 °C moved over a hundredfold on 17 of 75 faces. Both searches share their potentials and their rules for sites, and can miss the same path. These are calculated steps on ideal slabs, and no forecast of whether or where a film grows, even where the methods agree. A rule that we built on such steps called 22 of 50 published cases of selective deposition rightly (44%), where always saying “no selectivity” gets 25."], "members": [{"member": "Hf(NMe₂)₄ [tetrakis(dimethylamido)hafnium]", "note": "O–H* + Hf(NMe₂)₄ → O–Hf(NMe₂)₃* + HNMe₂. It's taken to have no barrier, which DFT didn't test. Somewhere on its path other bonds changed too, or an inhibitor was pushed up."}, {"member": "HfCl₄ [hafnium tetrachloride]", "note": "O–H* + HfCl₄ → O–HfCl₃* + HCl. Its top is a constrained structure, and no saddle. Somewhere on its path other bonds changed too, or an inhibitor was pushed up.", "r²SCAN+rVV10": -1.19, "rev-vdW-DF2": -1.06, "optB88-vdW": -1.33, "HSE06-D3(BJ)": -1.01}, {"member": "MoCl₅ [molybdenum pentachloride]", "note": "O–H* + MoCl₅ → O–MoCl₄* + HCl. Its top is a constrained structure, and no saddle. Somewhere on its path other bonds changed too, or an inhibitor was pushed up. Its products apart lie higher still.", "r²SCAN+rVV10": -1.61, "rev-vdW-DF2": -1.46, "optB88-vdW": -1.73, "HSE06-D3(BJ)": -1.59}, {"member": "MoO₂Cl₂ [dichlorodioxomolybdenum]", "note": "O–H* + MoO₂Cl₂ → O–MoO₂Cl* + HCl. Its top is a constrained structure, and no saddle.", "r²SCAN+rVV10": -0.79, "rev-vdW-DF2": -0.9, "optB88-vdW": -1.06, "HSE06-D3(BJ)": -0.8}, {"member": "Ru(EtCp)₂ [bis(ethylcyclopentadienyl)ruthenium]", "note": "O–H* + Ru(EtCp)₂ → O–Ru(EtCp)* + EtCpH. It rises to its products. Somewhere on its path other bonds changed too, or an inhibitor was pushed up."}, {"member": "Ru(tmm)(CO)₃ [tricarbonyl(trimethylenemethane)ruthenium]", "note": "O–H* + Ru(tmm)(CO)₃ → O–Ru(CO)₃(tmm·H)*. Its top is a constrained structure, and no saddle.", "r²SCAN+rVV10": 0.16, "rev-vdW-DF2": 0.18, "optB88-vdW": -0.1, "HSE06-D3(BJ)": 0.35}], "agreement": {"margin": 0.1, "all methods": {"on_each_member's_sign": {"agree": 3, "disagree": 0, "too_close_to_tell": 1}, "on_each_pair's_order": {"agree": 6, "disagree": 0}}, "rev-vdW-DF2 against r²SCAN+rVV10": {"on_each_member's_sign": {"agree": 4, "disagree": 0}, "on_each_pair's_order": {"agree": 6, "disagree": 0}, "mean_difference": 0.0475, "mean_absolute_difference_as_percent_of_the_mean_size": 10.9, "mean_absolute_difference_in_changes_between_members_as_percent_of_their_mean_size": 15.6}, "optB88-vdW against r²SCAN+rVV10": {"on_each_member's_sign": {"agree": 3, "disagree": 0, "too_close_to_tell": 1}, "on_each_pair's_order": {"agree": 6, "disagree": 0}, "mean_difference": -0.198, "mean_absolute_difference_as_percent_of_the_mean_size": 21.1, "mean_absolute_difference_in_changes_between_members_as_percent_of_their_mean_size": 10.0}, "HSE06-D3(BJ) against r²SCAN+rVV10": {"on_each_member's_sign": {"agree": 4, "disagree": 0}, "on_each_pair's_order": {"agree": 6, "disagree": 0}, "mean_difference": 0.095, "mean_absolute_difference_as_percent_of_the_mean_size": 10.7, "mean_absolute_difference_in_changes_between_members_as_percent_of_their_mean_size": 13.3}}}, {"quantity": "the whole precursor's adsorption energy on the layer with one molecule missing, in eV", "methods_and_checks": ["Plane-wave PAW DFT on slabs in the DFT code. Learned potentials proposed the structures, r²SCAN+rVV10 converged them, and any other method is a single point on those. Energies have no zero-point terms. Each member has the fastest of its searched reactions, by transition-state theory at 250 °C and 10 Pa, so the sort can change along the series. A product can fall back until its by-product leaves, or until a further step uses it up, which is assumed to take a second. An H atom that splits off an arriving molecule on a metal is assumed not to return. The layer is one packing in a small periodic cell, on an ideal slab, and a missing molecule repeats in every cell. A real layer has a range of gaps, and boundaries and dirt, and can spread aside to make room. A co-reactant can also change it, as by hydrolysing a silane's remaining ligands. So these numbers don't say whether a real film grows. No barrier in a layer has been checked against a measurement. Forty cases on layers were searched again, from another seed and with twice the effort. In r²SCAN+rVV10, 76 bound states moved by 0.06 eV on average (5% of the binding), and three were lower by 0.2 to 0.9 eV. 126 reactions' tops moved by 0.15 eV (13% of their mean distance from the gas's level): 12 were lower by 0.2 to 1.3 eV, and 14 higher by 0.2 to 1.0. So the fastest rate at 250 °C moved over a hundredfold on 17 of 75 faces. Both searches share their potentials and their rules for sites, and can miss the same path. These are calculated steps on ideal slabs, and no forecast of whether or where a film grows, even where the methods agree. A rule that we built on such steps called 22 of 50 published cases of selective deposition rightly (44%), where always saying “no selectivity” gets 25."], "members": [{"member": "Hf(NMe₂)₄ [tetrakis(dimethylamido)hafnium]", "r²SCAN+rVV10": -1.38, "rev-vdW-DF2": -1.08, "optB88-vdW": -1.52, "HSE06-D3(BJ)": -0.91}, {"member": "HfCl₄ [hafnium tetrachloride]", "note": "The full layer's own pose binds less well without the missing molecule.", "r²SCAN+rVV10": -1.78, "rev-vdW-DF2": -1.53, "optB88-vdW": -1.76, "HSE06-D3(BJ)": -1.68}, {"member": "MoCl₅ [molybdenum pentachloride]", "r²SCAN+rVV10": -2.01, "rev-vdW-DF2": -1.69, "optB88-vdW": -1.96, "HSE06-D3(BJ)": -1.92}, {"member": "MoO₂Cl₂ [dichlorodioxomolybdenum]", "note": "The full layer's own pose binds less well without the missing molecule.", "r²SCAN+rVV10": -1.18, "rev-vdW-DF2": -1.0, "optB88-vdW": -1.18, "HSE06-D3(BJ)": -1.13}, {"member": "Ru(EtCp)₂ [bis(ethylcyclopentadienyl)ruthenium]", "r²SCAN+rVV10": -0.98, "rev-vdW-DF2": -0.83, "optB88-vdW": -1.18, "HSE06-D3(BJ)": -0.97}, {"member": "Ru(tmm)(CO)₃ [tricarbonyl(trimethylenemethane)ruthenium]", "r²SCAN+rVV10": -0.8, "rev-vdW-DF2": -0.66, "optB88-vdW": -0.92, "HSE06-D3(BJ)": -0.79}], "agreement": {"margin": 0.1, "all methods": {"on_each_member's_sign": {"agree": 6, "disagree": 0}, "on_each_pair's_order": {"agree": 12, "disagree": 1, "too_close_to_tell": 2}}, "rev-vdW-DF2 against r²SCAN+rVV10": {"on_each_member's_sign": {"agree": 6, "disagree": 0}, "on_each_pair's_order": {"agree": 14, "disagree": 0, "too_close_to_tell": 1}, "mean_difference": 0.223, "mean_absolute_difference_as_percent_of_the_mean_size": 16.5, "mean_absolute_difference_in_changes_between_members_as_percent_of_their_mean_size": 16.4}, "optB88-vdW against r²SCAN+rVV10": {"on_each_member's_sign": {"agree": 6, "disagree": 0}, "on_each_pair's_order": {"agree": 14, "disagree": 0, "too_close_to_tell": 1}, "mean_difference": -0.065, "mean_absolute_difference_as_percent_of_the_mean_size": 6.5, "mean_absolute_difference_in_changes_between_members_as_percent_of_their_mean_size": 21.4}, "HSE06-D3(BJ) against r²SCAN+rVV10": {"on_each_member's_sign": {"agree": 6, "disagree": 0}, "on_each_pair's_order": {"agree": 13, "disagree": 1, "too_close_to_tell": 1}, "mean_difference": 0.122, "mean_absolute_difference_as_percent_of_the_mean_size": 9.0, "mean_absolute_difference_in_changes_between_members_as_percent_of_their_mean_size": 30.2}}}, {"quantity": "the energy of the fastest reaction's top on the layer with one molecule missing, from the reactants, in eV", "methods_and_checks": ["Plane-wave PAW DFT on slabs in the DFT code. Learned potentials proposed the structures, r²SCAN+rVV10 converged them, and any other method is a single point on those. Energies have no zero-point terms. Each member has the fastest of its searched reactions, by transition-state theory at 250 °C and 10 Pa, so the sort can change along the series. A product can fall back until its by-product leaves, or until a further step uses it up, which is assumed to take a second. An H atom that splits off an arriving molecule on a metal is assumed not to return. The layer is one packing in a small periodic cell, on an ideal slab, and a missing molecule repeats in every cell. A real layer has a range of gaps, and boundaries and dirt, and can spread aside to make room. A co-reactant can also change it, as by hydrolysing a silane's remaining ligands. So these numbers don't say whether a real film grows. No barrier in a layer has been checked against a measurement. Forty cases on layers were searched again, from another seed and with twice the effort. In r²SCAN+rVV10, 76 bound states moved by 0.06 eV on average (5% of the binding), and three were lower by 0.2 to 0.9 eV. 126 reactions' tops moved by 0.15 eV (13% of their mean distance from the gas's level): 12 were lower by 0.2 to 1.3 eV, and 14 higher by 0.2 to 1.0. So the fastest rate at 250 °C moved over a hundredfold on 17 of 75 faces. Both searches share their potentials and their rules for sites, and can miss the same path. These are calculated steps on ideal slabs, and no forecast of whether or where a film grows, even where the methods agree. A rule that we built on such steps called 22 of 50 published cases of selective deposition rightly (44%), where always saying “no selectivity” gets 25."], "members": [{"member": "Hf(NMe₂)₄ [tetrakis(dimethylamido)hafnium]", "note": "O–H* + Hf(NMe₂)₄ → O–Hf(NMe₂)₃* + HNMe₂. It's taken to have no barrier, which DFT didn't test."}, {"member": "HfCl₄ [hafnium tetrachloride]", "note": "O–H* + HfCl₄ → O–HfCl₃* + HCl. Its top is a constrained structure, and no saddle.", "r²SCAN+rVV10": -1.03, "rev-vdW-DF2": -0.7, "optB88-vdW": -0.94, "HSE06-D3(BJ)": -0.99}, {"member": "MoCl₅ [molybdenum pentachloride]", "note": "O–H* + MoCl₅ → O–MoCl₄* + HCl. Its top is a constrained structure, and no saddle.", "r²SCAN+rVV10": -1.3, "rev-vdW-DF2": -0.99, "optB88-vdW": -1.25, "HSE06-D3(BJ)": -1.26}, {"member": "MoO₂Cl₂ [dichlorodioxomolybdenum]", "note": "O–H* + MoO₂Cl₂ → O–MoO₂Cl* + HCl. Its top is a constrained structure, and no saddle. The full layer has an easier path, which does worse without the missing molecule.", "r²SCAN+rVV10": -0.05, "rev-vdW-DF2": 0.09, "optB88-vdW": -0.1, "HSE06-D3(BJ)": 0.26}, {"member": "Ru(EtCp)₂ [bis(ethylcyclopentadienyl)ruthenium]", "note": "O–H* + Ru(EtCp)₂ → O–Ru(EtCp)* + EtCpH. Its top is a constrained structure, and no saddle.", "r²SCAN+rVV10": 0.09, "rev-vdW-DF2": 0.24, "optB88-vdW": -0.2, "HSE06-D3(BJ)": 0.31}, {"member": "Ru(tmm)(CO)₃ [tricarbonyl(trimethylenemethane)ruthenium]", "note": "O–H* + Ru(tmm)(CO)₃ → O–Ru(CO)₃(tmm·H)*. Its top is a constrained structure, and no saddle.", "r²SCAN+rVV10": -0.04, "rev-vdW-DF2": 0.11, "optB88-vdW": -0.15, "HSE06-D3(BJ)": 0.18}], "agreement": {"margin": 0.1, "all methods": {"on_each_member's_sign": {"agree": 2, "disagree": 2, "too_close_to_tell": 1}, "on_each_pair's_order": {"agree": 7, "disagree": 0, "too_close_to_tell": 3}}, "rev-vdW-DF2 against r²SCAN+rVV10": {"on_each_member's_sign": {"agree": 2, "disagree": 0, "too_close_to_tell": 3}, "on_each_pair's_order": {"agree": 9, "disagree": 0, "too_close_to_tell": 1}, "mean_difference": 0.216, "mean_absolute_difference_as_percent_of_the_mean_size": 43.0, "mean_absolute_difference_in_changes_between_members_as_percent_of_their_mean_size": 14.3}, "optB88-vdW against r²SCAN+rVV10": {"on_each_member's_sign": {"agree": 2, "disagree": 0, "too_close_to_tell": 3}, "on_each_pair's_order": {"agree": 7, "disagree": 0, "too_close_to_tell": 3}, "mean_difference": -0.062, "mean_absolute_difference_as_percent_of_the_mean_size": 23.5, "mean_absolute_difference_in_changes_between_members_as_percent_of_their_mean_size": 24.4}, "HSE06-D3(BJ) against r²SCAN+rVV10": {"on_each_member's_sign": {"agree": 2, "disagree": 0, "too_close_to_tell": 3}, "on_each_pair's_order": {"agree": 8, "disagree": 0, "too_close_to_tell": 2}, "mean_difference": 0.166, "mean_absolute_difference_as_percent_of_the_mean_size": 33.1, "mean_absolute_difference_in_changes_between_members_as_percent_of_their_mean_size": 19.1}}}]}